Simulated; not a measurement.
{"property": "energy of slip along a plane", "host": "Si", "host_structure": "diamond-cubic", "slip": "slip by 1/2[1 -1 0] on (1 1 1), in the glide set", "series": ["The slip by 1/2[1 -1 0] on (1 1 1), in the glide set in diamond-cubic crystals", "Slip in diamond-cubic Si"], "definition": "It's the generalised stacking-fault energy: the excess over the perfect crystal, for each unit of area, as the crystal above a plane slips on that below. Its highest value is the unstable fault energy, and isn't a dislocation's Peierls barrier. On the straight path the atoms and the cell relax only along the normal. Its second half mirrors its first. On the free path they also relax sideways, at right angles to the vector. No atom relaxes along the vector, and the plane keeps its smallest cell, so a lower route may exist.", "method": "r²SCAN, with plane waves and PAW, in a leaning periodic cell of 14 atoms with no vacuum, and one slip plane in its 22 Å. The learned potential PET-MAD mapped 143 shifts, up to 1.4 Å to either side of the straight path. Its lowest route gave the free path's starts. The plane waves faded out smoothly about a cutoff of 300 eV, with Gaussian smearing of 0.05 eV, and energies are taken to zero width. It was relaxed on 7×7×1 k-points, and its energy is on 12×12×1. The DFT code's search for lower electronic states ran on each final structure, and included magnetic ones. HSE06, PBEsol and LDA repeated the highest points as single points on r²SCAN's structures, at 300, 300 and 300 eV. The structures were scaled by 0.998 for PBEsol and 0.992 for LDA, which brings the pure host to that functional's own volume. HSE06 took the coarser mesh, and its energies add r²SCAN's change from that to the finer one. There is no spin–orbit coupling, and no vibration or temperature. Neighbours are listed out to 2.88 Å, or to 1.22 times the nearest one's distance if that is more.", "known_errors": "The energy of slip hasn't been checked against measurements. Cells half as long again moved six curves' tops by 0.3% on average. A search on a wider grid, with about four times the points, found no lower unbroken path for any of 20 curves drawn at random.", "geometry_r2SCAN": {"vector_in_the_printed_cells_ang": [1.925, -3.334, 0.0], "its_length_ang": 3.85, "gap_between_the_atomic_planes_ang": 0.786}, "straight_path": {"highest_energy_mJ_per_m2": {"r2SCAN": 4647, "HSE06": 4871, "PBEsol": 4293, "LDA": 4359}, "agreement": "The methods agree on the sign. They span 578, or 13% of their mean size.", "its_share_of_the_vector": 0.5, "steepest_slope_r2SCAN_GPa": 47.68, "curve_r2SCAN": {"share_of_the_vector": [0.071, 0.143, 0.214, 0.286, 0.357, 0.429, 0.5], "energy_mJ_per_m2": [554, 1793, 2958, 3783, 4309, 4574, 4647], "restoring_stress_GPa": [37.99, 47.17, 36.17, 24.02, 14.04, 5.7, 0.0], "expansion_along_the_normal_ang": [0.07, 0.24, 0.46, 0.64, 0.77, 0.87, 0.89], "gap_on_the_mesh_eV": [0.09, 0.0, 0.0, 0.0, 0.0, 0.0, 0.0], "shortest_distance_across_the_plane_ang": ["Si–Si 2.17", "Si–Si 2.08", "Si–Si 2.06", "Si–Si 2.06", "Si–Si 2.08", "Si–Si 2.09", "Si–Si 2.09"]}, "at_the_highest_point_r2SCAN": {"on_the_coarser_mesh_mJ_per_m2": 4645, "nearest_inequivalent_atoms": [{"element": "Si", "height_ang": -3.97, "neighbours_ang": "3 Si at 2.355, 1 Si at 2.367"}, {"element": "Si", "height_ang": -3.2, "neighbours_ang": "1 Si at 2.308, 3 Si at 2.355"}, {"element": "Si", "height_ang": -0.89, "neighbours_ang": "1 Si at 2.094, 1 Si at 2.308"}], "cell_ang": [[3.85, 0.0, 0.0], [1.925, 3.334, 0.0], [-0.962, -0.556, 22.891]], "atoms_ang": ["Si 1.925 1.111 0.416", "Si 1.925 1.111 2.773", "Si 3.850 2.223 3.556", "Si 3.850 2.223 5.923", "Si 0.000 0.000 6.702", "Si 0.000 0.000 9.010", "Si 4.812 2.778 10.784", "Si 4.812 2.778 13.092", "Si 0.962 0.556 13.871", "Si 0.962 0.556 16.238", "Si 2.887 1.667 17.021", "Si 2.887 1.667 19.378", "Si 4.812 2.778 20.162", "Si 4.812 2.778 22.523"]}}, "free_path": {"highest_energy_mJ_per_m2": {"r2SCAN": 1910, "HSE06": 1992, "PBEsol": 1747, "LDA": 1772}, "agreement": "The methods agree on the sign. They span 245, or 13% of their mean size.", "its_share_of_the_vector": 0.75, "curve_r2SCAN": {"share_of_the_vector": [0.071, 0.143, 0.214, 0.286, 0.357, 0.429, 0.5, 0.571, 0.643, 0.714, 0.75, 0.786, 0.857, 0.929], "energy_mJ_per_m2": [512, 1359, 1845, 1849, 1380, 557, 54.6, 557, 1380, 1849, 1910, 1845, 1359, 512], "restoring_stress_GPa": [31.97, 25.98, 9.5, -8.64, -25.05, -30.74, 0.0, 30.74, 25.05, 8.64, -0.11, -9.5, -25.97, -31.97], "expansion_along_the_normal_ang": [0.06, 0.17, 0.24, 0.25, 0.18, 0.09, 0.05, 0.09, 0.18, 0.25, 0.26, 0.24, 0.17, 0.06], "move_to_the_side_ang": [-0.08, -0.29, -0.48, -0.68, -0.85, -1.05, -1.11, -1.05, -0.85, -0.68, -0.58, -0.48, -0.29, -0.08], "gap_on_the_mesh_eV": [0.05, 0.0, 0.0, 0.0, 0.0, 0.0, 0.82, 0.0, 0.0, 0.0, 0.0, 0.0, 0.0, 0.05], "shortest_distance_across_the_plane_ang": ["Si–Si 2.21", "Si–Si 2.19", "Si–Si 2.21", "Si–Si 2.22", "Si–Si 2.19", "Si–Si 2.21", "Si–Si 2.36", "Si–Si 2.21", "Si–Si 2.19", "Si–Si 2.22", "Si–Si 2.23", "Si–Si 2.21", "Si–Si 2.19", "Si–Si 2.21"]}, "at_the_highest_point_r2SCAN": {"on_the_coarser_mesh_mJ_per_m2": 1946, "nearest_inequivalent_atoms": [{"element": "Si", "height_ang": -3.67, "neighbours_ang": "3 Si at 2.354, 1 Si at 2.359"}, {"element": "Si", "height_ang": -2.89, "neighbours_ang": "1 Si at 2.327, 3 Si at 2.354"}, {"element": "Si", "height_ang": -0.56, "neighbours_ang": "2 Si at 2.232, 1 Si at 2.327"}], "cell_ang": [[3.85, 0.0, 0.0], [1.925, 3.334, 0.0], [0.942, 1.655, 22.259]], "atoms_ang": ["Si 1.921 1.109 0.243", "Si 1.920 1.109 2.601", "Si 3.845 2.220 3.384", "Si 3.839 2.217 5.743", "Si 1.913 3.327 6.518", "Si 1.913 3.327 8.845", "Si 4.800 1.660 9.973", "Si 4.799 1.660 12.300", "Si 2.873 2.770 13.075", "Si 2.867 2.767 15.435", "Si 4.792 3.878 16.217", "Si 4.791 3.878 18.575", "Si 4.791 1.655 19.359", "Si 0.939 1.654 21.718"]}}, "perfect_crystal_r2SCAN": {"space_group": "Fd-3m (227)", "unstrained_cell_to_which_the_indices_refer": {"a_ang": 5.444, "b_ang": 5.444, "c_ang": 5.444, "alpha": 90.0, "beta": 90.0, "gamma": 90.0}, "bulk_modulus_at_fixed_shape_and_sites_GPa": 97, "unstrained_gap_eV": 0.77, "atoms": [{"element": "Si", "neighbours_ang": "4 Si at 2.358", "bader_charge_e": 0.0}]}, "notes_on_the_results": {"doubts": ["In HSE06 the DFT code warned of excitonic_instability. That is a numerical caution on a cell with little or no gap, and not a finding."]}, "run_times": ["r²SCAN relaxation of the perfect crystal, in the DFT code (2 atoms): 6 s on 8 vCPUs (AMD EPYC).", "a search of paths of slip on the learned potential PET-MAD (8 atoms): 18 s on 16 vCPUs (Intel Xeon).", "r²SCAN single points of the perfect crystal, in the DFT code (14 atoms): 23 s on 8 vCPUs (AMD EPYC).", "r²SCAN relaxations and single points along a slip, in the DFT code, 4 runs (14 atoms): 17 to 232 s each on 16 vCPUs (AMD EPYC).", "HSE06 single points on r²SCAN's structures, in the DFT code (14 atoms): 17 s on one H200.", "PBEsol search for the perfect crystal's volume, in the DFT code (2 atoms): 4 s on 8 vCPUs (AMD EPYC).", "PBEsol single points on r²SCAN's structures, in the DFT code (14 atoms): 17 s on 16 vCPUs (AMD EPYC).", "LDA search for the perfect crystal's volume, in the DFT code (2 atoms): 4 s on 8 vCPUs (AMD EPYC).", "LDA single points on r²SCAN's structures, in the DFT code (14 atoms): 22 s on 16 vCPUs (AMD EPYC)."]}